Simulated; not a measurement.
{"material": "R-3m MgB₉N(0001) on Fd-3m MgAl₂O₄(111)", "family": "junctions of semiconductors and insulators", "design": {"substrate": "MgAl2O4", "film": "MgB9N", "fit": 1}, "method": "One abrupt interface between two stoichiometric slabs in vacuum, at 0 K, with the film strained to the substrate. Indices are on the axes of each space group's standard setting. Each crystal was relaxed beforehand in r²SCAN+rVV10 in VASP. The learned potential PET-MAD ranked its faces and endings, and with D3 chose the arrangement, and but for magnetic metals and some other magnets set the film's thinning and inner displacements and each slab's far face, which DFT holds as they are. r²SCAN+rVV10 in our DFT code (PAW, 480 eV, dipole correction) relaxed up to 6 Å on each side of the interface, and the same atoms of each slab alone, for up to three pairs of endings. The values are those of the pair with the highest work of separation less the cost of its two cuts, which is the potential's less what the bare slabs gain in DFT. Band edges are those of the unstrained bulk crystals in HSE06, plus any spin–orbit shift from r²SCAN in VASP, lined up by the atoms' potentials in each slab's middle, and followed to the interface along any field there.", "check_against_measurements": {"summary": "The valence offsets were compared with published measurements on 103 pairs, whatever face was measured, and the conduction offsets on 40, many of them derived from measured gaps. They were 0.91 and 0.93 eV off (root mean square). Half of the valence offsets were within 0.38 eV, but 19 missed by over 1 eV, and the worst by 3.9 eV. Sorted afterwards, those with a face that is said to be made neutral by a partly filled plane, or with a warning of a field, did no better than predicting no change, and those with a gap of over 6 eV were about 1.2 eV off. The work and the dipole are unchecked. About a fifth of the library was added after this comparison: most of its magnets, ordered alloys and semimetals, every crystal of over 24 atoms, and those with Pr, Nd or a noble gas.", "properties": {"valence offset": {"bar": "missed, with a mean error in a change of 0.92 eV, against a bar of 0.35 and 1.76 for predicting no change", "least_change_taken_as_resolved": "0.95 eV"}, "conduction offset": {"bar": "missed, with a mean error in a change of 0.70 eV, against a bar of 0.35 and 1.42 for predicting no change", "least_change_taken_as_resolved": "0.95 eV"}}}, "known_limit": "Our DFT code often warns that a k-mesh, which is shifted off Γ, lacks the crystal's symmetry. For 107 bulk crystals with that warning, the HSE06 gaps were within 0.1 eV of VASP's. Its effect on the slabs is untested.", "warnings": ["Nothing tests how far the two crystals would react in time, or whether this interface could be grown. Other faces, endings or oxygen contents can give very different values."], "caution": "Some of these results are doubtful; see the notes after them.", "substrate": {"formula": "MgAl2O4", "space_group": "Fd-3m", "lattice_lengths_A": [8.062, 8.062, 8.062], "face": "(111)", "cells_in_the_ending": 2, "outer_planes_before_relaxing": "Al, Mg₂ at 0.6 Å, O₈ at 1.3 Å, Al₆ at 2.3 Å", "on_the_relaxed_bare_face": "each element's outermost atom lies at a depth of 0.0 Å for Al, 0.3 Å for Mg and 0.6 Å for O", "hse06_gap_eV": 7.27, "r2scan_rvv10_gap_without_spin_orbit_coupling_eV": 6.22, "spin_orbit_coupling_included": false, "bare_ionisation_energy_eV": 5.28, "bare_electron_affinity_eV": -1.99}, "film": {"formula": "MgB9N", "space_group": "R-3m", "lattice_lengths_A": [5.476, 5.476, 19.963], "face": "(0001)", "cells_in_the_ending": 1, "outer_planes_before_relaxing": "MgB₃, B₃ at 1.4 Å, N at 2.1 Å, B₃ at 2.4 Å", "on_the_relaxed_bare_face": "each element's outermost atom lies at a depth of 0.0 Å for B, 0.0 Å for Mg and 2.0 Å for N", "note": "The lattice lengths are the unstrained crystal's, and the bare levels the strained film's.", "hse06_gap_eV": 2.35, "r2scan_rvv10_gap_without_spin_orbit_coupling_eV": 1.86, "spin_orbit_coupling_included": false, "bare_ionisation_energy_eV": 5.6, "bare_electron_affinity_eV": 3.25}, "fit": "2 cells of MgB₉N(0001) on 2 of MgAl₂O₄(111), with [1-210] along [1-10], in 56.3 Å² and 244 atoms; the film is strained by +4.1% and +4.1% in the plane and −2.0% along its normal", "values": {"valence_offset_eV": 3.44, "conduction_offset_eV": -1.48, "work_of_separation_J_per_m2": 3.02, "shortest_distance_across_A": 1.62, "interface_dipole_eV": 3.76, "alignment": "straddling (type I), with the lower conduction edge in MgB₉N and the higher valence edge in MgB₉N"}, "standard_errors": {"valence_offset_eV": 0.25, "conduction_offset_eV": 0.25, "interface_dipole_eV": 0.25}, "definitions": {"valence_offset_eV": "The film's valence edge less the substrate's.", "conduction_offset_eV": "The film's conduction edge less the substrate's.", "work_of_separation_J_per_m2": "The energy to part the interface into two relaxed slabs, with the film still strained.", "shortest_distance_across_A": "The shortest distance between an atom of the substrate and one of the film.", "interface_dipole_eV": "How far joining raises the film's levels against the substrate's, from where a common vacuum level puts them.", "standard_errors": "Rough allowances for tied endings, a field in a slab, charge in r²SCAN's bands or a semimetal's gap on the k-mesh. They aren't statistical, and leave out the method's own error."}, "search": ["the learned potential PET-MAD, with D3's dispersion, relaxed 32 placings, and has a work of separation of 2.85 J/m² for this one", "MgAl₂O₄(111) is made neutral by a partly filled outer plane, and ends, before relaxing and in 2 cells of its face, in Al, Mg₂ at 0.6 Å, O₈ at 1.3 Å, Al₆ at 2.3 Å", "MgB₉N ends, before relaxing and in one cell of its face, in MgB₃, B₃ at 1.4 Å, N at 2.1 Å, B₃ at 2.4 Å"], "other_endings": [], "bonding": "shortest distance across 1.62 Å (B–O, the film's atom first); contacts within 1.17 times their covalent radii and 0.7 Å of both atoms' shortest: B–O 5.3 per nm² at 1.62–1.63 Å, Mg–O 3.6 per nm² at 2.01–2.05 Å, B–Al 5.3 per nm² at 2.02–2.06 Å, B–Mg 12.4 per nm² at 2.52–2.63 Å", "structure": {"cell_A": [[-2.85, 4.937, 0.0], [-8.551, -4.937, 0.0], [0.0, 0.0, 50.4]], "symbols": "Al Mg Mg O O O O O O O O Al Al Al Al Al Al O O O O O O O O Mg Mg Al Al Mg Mg O O O O O O O O Al Al Al Al Al Al O O O O O O O O Mg Mg Al Al Mg Mg O O O O O O O O Al Al Al Al Al Al O O O O O O O O Mg Mg Al Al Mg Mg O O O O O O O O Al Al Al Al Al Al O O O O O O O O Mg Mg Al Mg B B B B B B N B B B B B B N B B B B B B Mg Mg B B B B B B N B B B B B B N B B B B B B Mg Mg B B B B B B N B B B B B B N B B B B B B Mg Mg B B B B B B N B B B B B B N B B B B B B Mg Mg B B B B B B N B B B B B B N B B B B B B Mg Mg B B B B B B N B B B B B B N B B B B B B Mg", "substrate_atoms": 112, "positions_from_the_learned_potential_A": [[-5.71, 3.28, 6.55], [-8.65, 1.59, 6.93], [-2.75, 1.71, 7.0], [-7.18, -2.41, 7.63], [-4.18, -2.41, 7.35], [-8.53, -0.07, 7.63], [-4.41, 2.51, 7.34], [-9.87, -2.41, 7.67], [-2.88, -0.14, 7.33], [-2.87, 4.93, 7.66], [-5.69, 0.01, 7.66], [-4.37, -0.79, 8.63], [-4.16, 4.18, 8.66], [-5.72, 1.55, 8.64], [-9.93, -0.8, 8.53], [-7.17, -0.85, 8.5], [-8.51, -3.26, 8.53], [-2.85, -1.64, 9.42], [-8.52, -1.63, 9.61], [-6.94, 0.78, 9.77], [-7.32, -4.22, 9.76], [-5.65, -1.46, 9.77], [-1.31, 0.7, 9.76], [-4.38, 0.76, 9.71], [-2.9, 3.45, 9.76], [-8.59, 1.62, 10.34], [-2.81, 1.67, 10.39], [-8.54, -4.93, 10.94], [-5.72, -0.01, 10.96], [-5.7, 3.29, 11.45], [-8.55, -1.65, 11.5], [-4.43, -0.73, 12.18], [-1.27, -0.73, 12.18], [-5.7, 1.47, 12.18], [-10.13, -0.73, 12.18], [-6.97, -0.73, 12.18], [-8.55, -3.47, 12.18], [-5.7, -3.29, 12.31], [-2.85, 1.65, 12.31], [-1.43, 0.82, 13.28], [-7.13, -4.11, 13.28], [-2.85, 3.29, 13.28], [-7.13, 0.82, 13.28], [-4.28, 0.82, 13.28], [-5.7, -1.65, 13.28], [-0.0, -0.0, 14.26], [-5.7, -0.0, 14.26], [-4.12, 2.38, 14.38], [-4.43, -2.56, 14.38], [-2.85, 0.18, 14.38], [-6.97, -2.56, 14.38], [-1.58, 2.38, 14.38], [-8.55, 0.18, 14.38], [-2.85, -1.65, 15.03], [-8.55, -1.65, 15.03], [-5.7, -3.29, 15.61], [-2.85, 1.65, 15.61], [-0.0, -0.0, 16.19], [-5.7, -0.0, 16.19], [-1.58, 0.91, 16.83], [-6.97, -4.03, 16.83], [-2.85, 3.11, 16.83], [-7.28, 0.91, 16.83], [-4.12, 0.91, 16.83], [-5.7, -1.82, 16.83], [-2.85, -1.65, 16.96], [-8.55, -1.65, 16.96], [-7.13, -2.47, 17.94], [-4.28, -2.47, 17.94], [-8.55, 0.0, 17.94], [-4.28, 2.47, 17.94], [-1.43, 2.47, 17.94], [-2.85, -0.0, 17.94], [-5.7, -3.29, 18.91], [-2.85, 1.65, 18.91], [-9.82, -0.91, 19.04], [-1.58, -0.91, 19.04], [-8.55, -3.11, 19.04], [-4.12, -0.91, 19.04], [-7.28, -0.91, 19.04], [-5.7, 1.82, 19.04], [-11.4, 0.0, 19.75], [-5.7, -0.0, 19.56], [-2.81, -1.62, 20.2], [-8.6, -1.67, 20.25], [-5.72, -3.3, 20.84], [-2.84, 1.65, 20.85], [-7.34, -2.43, 21.48], [-6.94, 2.57, 21.37], [-8.62, -0.2, 21.48], [-4.4, 2.61, 21.47], [-9.85, -2.4, 21.6], [-2.79, -0.18, 21.47], [-11.4, 0.0, 21.77], [-5.71, -0.01, 21.47], [-4.24, -0.84, 22.39], [-1.43, -0.82, 22.7], [-5.7, 1.69, 22.4], [-9.98, -0.83, 22.74], [-7.18, -0.85, 22.42], [-8.56, -3.29, 22.74], [-2.88, -1.66, 23.6], [-8.52, -1.63, 23.66], [-7.03, 0.78, 23.42], [-10.06, 0.78, 23.86], [-5.69, -1.54, 23.42], [-1.34, 0.76, 23.85], [-4.39, 0.76, 23.4], [-2.86, 3.4, 23.85], [-5.57, -3.21, 24.54], [-3.01, 1.55, 24.55], [-5.72, -0.01, 24.29], [-8.51, 1.01, 43.85], [-8.53, -3.95, 43.81], [-10.57, -0.41, 43.78], [-0.78, -0.42, 43.78], [-8.52, -2.65, 42.72], [-9.43, -1.11, 42.72], [-7.62, -1.11, 42.72], [-8.52, 1.66, 41.89], [-8.52, 0.12, 41.59], [-7.01, -2.5, 41.65], [-1.49, 2.44, 41.65], [-8.53, -3.37, 41.02], [-10.04, -0.76, 41.02], [-4.16, 4.18, 41.01], [-8.52, -4.92, 40.68], [-8.52, -0.59, 39.96], [-7.61, -2.16, 39.97], [-9.44, -2.16, 39.97], [-8.53, 0.64, 38.77], [-6.56, -2.77, 38.77], [-1.94, 2.17, 38.77], [-8.53, -4.92, 38.58], [-8.53, -1.64, 37.54], [-2.82, 2.68, 37.35], [-1.94, 1.15, 37.35], [-9.41, 1.15, 37.35], [-2.82, 3.9, 36.15], [-0.89, 0.54, 36.15], [-10.46, 0.54, 36.15], [-8.52, -1.63, 35.44], [-8.53, -3.18, 35.12], [-9.86, -0.86, 35.12], [-7.19, -0.86, 35.12], [-2.82, 3.2, 34.48], [-1.49, 0.89, 34.48], [-9.86, 0.88, 34.48], [-2.83, 1.66, 34.15], [-8.52, -3.87, 33.45], [-10.46, -0.51, 33.45], [-3.74, 4.42, 33.45], [-8.53, -2.65, 32.25], [-9.41, -1.13, 32.25], [-7.64, -1.12, 32.25], [-2.83, 1.66, 32.05], [-11.38, 0.01, 31.02], [-8.52, -0.61, 30.82], [-7.64, -2.14, 30.82], [-9.41, -2.14, 30.83], [-8.54, 0.6, 29.63], [-6.6, -2.76, 29.63], [-1.9, 2.19, 29.6], [-11.37, 0.01, 28.89], [-2.82, 3.42, 28.53], [-1.29, 0.78, 28.52], [-10.06, 0.77, 28.54], [-8.56, -0.09, 27.96], [-7.21, -2.43, 27.96], [-9.85, -2.4, 27.94], [-8.52, -1.63, 27.68], [-2.8, 2.75, 26.8], [-1.87, 1.13, 26.8], [-9.49, 1.1, 26.82], [-2.84, 3.91, 25.4], [-0.89, 0.52, 25.39], [-7.64, -4.41, 25.4], [-8.82, -1.81, 25.64], [-2.81, 1.01, 43.85], [-5.68, 0.99, 43.81], [-4.87, -0.41, 43.78], [-6.48, -0.42, 43.78], [-5.67, 2.29, 42.72], [-3.73, -1.11, 42.72], [-4.77, 3.83, 42.72], [-2.82, 1.66, 41.89], [-2.82, 0.12, 41.59], [-4.16, 2.43, 41.65], [-4.34, -2.5, 41.65], [-5.68, 1.57, 41.02], [-4.34, -0.76, 41.02], [-7.01, -0.76, 41.01], [-5.67, 0.02, 40.68], [-2.82, -0.59, 39.96], [-4.76, 2.78, 39.97], [-3.74, -2.16, 39.97], [-2.83, 0.64, 38.77], [-3.71, 2.17, 38.77], [-4.79, -2.76, 38.77], [-5.68, 0.01, 38.58], [-5.68, 3.3, 37.54], [-5.67, -2.26, 37.35], [-7.64, 1.15, 37.35], [-3.71, 1.15, 37.35], [-5.67, -1.04, 36.15], [-6.59, 0.54, 36.15], [-4.76, 0.54, 36.15], [-5.67, 3.3, 35.44], [-5.68, 1.76, 35.12], [-4.16, -0.86, 35.12], [-1.49, -0.86, 35.12], [-5.67, -1.73, 34.48], [-7.19, 0.89, 34.48], [-4.16, 0.88, 34.48], [-8.53, 1.66, 34.15], [-5.67, 1.06, 33.45], [-4.76, -0.51, 33.45], [-6.59, -0.51, 33.45], [-5.68, 2.28, 32.25], [-3.71, -1.13, 32.25], [-1.94, -1.12, 32.25], [-5.68, -3.28, 32.05], [-5.68, 0.01, 31.02], [-2.82, -0.61, 30.82], [-4.79, 2.8, 30.82], [-6.56, 2.79, 30.83], [-2.81, 0.62, 29.62], [-3.72, 2.2, 29.62], [-7.62, 2.18, 29.65], [-5.67, 0.02, 28.93], [-5.67, -1.54, 28.62], [-7.02, 0.79, 28.62], [-4.31, 0.8, 28.6], [-2.78, -0.09, 27.97], [-4.31, 2.56, 27.97], [-7.02, 2.52, 28.01], [-5.68, 3.3, 27.68], [-5.7, -2.29, 26.97], [-7.69, 1.15, 26.96], [-3.64, 1.19, 26.94], [-5.65, -0.9, 26.14], [-6.45, 0.49, 26.14], [-4.85, 0.49, 26.1], [-5.5, 3.41, 25.62]], "relaxed_positions_A": [[-5.71, 3.28, 6.55], [-8.65, 1.59, 6.93], [-2.75, 1.71, 7.0], [-7.18, -2.41, 7.63], [-4.18, -2.41, 7.35], [-8.53, -0.07, 7.63], [-4.41, 2.51, 7.34], [-9.87, -2.41, 7.67], [-2.88, -0.14, 7.33], [-2.87, 4.93, 7.66], [-5.69, 0.01, 7.66], [-4.37, -0.79, 8.63], [-4.16, 4.18, 8.66], [-5.72, 1.55, 8.64], [-9.93, -0.8, 8.53], [-7.17, -0.85, 8.5], [-8.51, -3.26, 8.53], [-2.85, -1.64, 9.42], [-8.52, -1.63, 9.61], [-6.94, 0.78, 9.77], [-7.32, -4.22, 9.76], [-5.65, -1.46, 9.77], [-1.31, 0.7, 9.76], [-4.38, 0.76, 9.71], [-2.9, 3.45, 9.76], [-8.59, 1.62, 10.34], [-2.81, 1.67, 10.39], [-8.54, -4.93, 10.94], [-5.72, -0.01, 10.96], [-5.7, 3.29, 11.45], [-8.55, -1.65, 11.5], [-4.43, -0.73, 12.18], [-1.27, -0.73, 12.18], [-5.7, 1.47, 12.18], [-10.13, -0.73, 12.18], [-6.97, -0.73, 12.18], [-8.55, -3.47, 12.18], [-5.7, -3.29, 12.31], [-2.85, 1.65, 12.31], [-1.43, 0.82, 13.28], [-7.13, -4.11, 13.28], [-2.85, 3.29, 13.28], [-7.13, 0.82, 13.28], [-4.28, 0.82, 13.28], [-5.7, -1.65, 13.28], [0.0, 0.0, 14.26], [-5.7, 0.0, 14.26], [-4.12, 2.38, 14.38], [-4.43, -2.56, 14.38], [-2.85, 0.18, 14.38], [-6.97, -2.56, 14.38], [-1.58, 2.38, 14.38], [-8.55, 0.18, 14.38], [-2.85, -1.65, 15.03], [-8.55, -1.65, 15.03], [-5.7, -3.29, 15.61], [-2.85, 1.65, 15.61], [0.0, 0.0, 16.19], [-5.7, 0.0, 16.19], [-1.58, 0.91, 16.83], [-6.97, -4.03, 16.83], [-2.85, 3.11, 16.83], [-7.28, 0.91, 16.83], [-4.12, 0.91, 16.83], [-5.7, -1.82, 16.83], [-2.85, -1.65, 16.96], [-8.55, -1.65, 16.96], [-7.13, -2.47, 17.94], [-4.28, -2.47, 17.94], [-8.55, 0.0, 17.94], [-4.28, 2.47, 17.94], [-1.43, 2.47, 17.94], [-2.85, 0.0, 17.94], [-5.7, -3.29, 18.91], [-2.85, 1.65, 18.91], [-9.82, -0.91, 19.04], [-1.58, -0.91, 19.04], [-8.55, -3.11, 19.04], [-4.12, -0.91, 19.04], [-7.28, -0.91, 19.04], [-5.7, 1.82, 19.04], [-11.4, 0.0, 19.76], [-5.7, -0.0, 19.57], [-2.81, -1.62, 20.21], [-8.6, -1.67, 20.26], [-5.72, -3.3, 20.85], [-2.84, 1.65, 20.85], [-7.34, -2.43, 21.49], [-6.94, 2.57, 21.38], [-8.62, -0.2, 21.49], [-4.4, 2.61, 21.48], [-9.85, -2.4, 21.61], [-2.79, -0.18, 21.48], [-11.4, 0.0, 21.79], [-5.71, -0.01, 21.48], [-4.24, -0.84, 22.41], [-1.43, -0.82, 22.71], [-5.7, 1.68, 22.41], [-9.98, -0.83, 22.75], [-7.18, -0.85, 22.44], [-8.56, -3.29, 22.75], [-2.87, -1.66, 23.59], [-8.53, -1.63, 23.66], [-7.03, 0.77, 23.44], [-10.05, 0.78, 23.89], [-5.69, -1.54, 23.44], [-1.34, 0.76, 23.87], [-4.39, 0.75, 23.43], [-2.86, 3.39, 23.87], [-5.56, -3.21, 24.55], [-3.01, 1.55, 24.56], [-5.72, -0.01, 24.35], [-8.5, 1.02, 43.87], [-8.52, -3.94, 43.82], [-10.56, -0.41, 43.79], [-0.77, -0.42, 43.8], [-8.52, -2.65, 42.74], [-9.42, -1.11, 42.74], [-7.62, -1.11, 42.73], [-8.52, 1.66, 41.91], [-8.52, 0.12, 41.61], [-7.01, -2.5, 41.66], [-1.48, 2.44, 41.66], [-8.52, -3.37, 41.04], [-10.04, -0.75, 41.03], [-4.15, 4.18, 41.03], [-8.52, -4.92, 40.69], [-8.52, -0.59, 39.97], [-7.61, -2.16, 39.99], [-9.43, -2.15, 39.99], [-8.52, 0.64, 38.79], [-6.55, -2.77, 38.79], [-1.94, 2.18, 38.79], [-8.53, -4.92, 38.59], [-8.53, -1.63, 37.56], [-2.81, 2.68, 37.36], [-1.94, 1.15, 37.36], [-9.4, 1.15, 37.37], [-2.82, 3.9, 36.16], [-0.88, 0.54, 36.16], [-10.46, 0.54, 36.16], [-8.52, -1.63, 35.46], [-8.52, -3.18, 35.14], [-9.85, -0.86, 35.14], [-7.18, -0.85, 35.14], [-2.82, 3.21, 34.49], [-1.49, 0.89, 34.49], [-9.86, 0.88, 34.49], [-2.82, 1.66, 34.17], [-8.52, -3.87, 33.46], [-10.46, -0.51, 33.47], [-3.73, 4.43, 33.47], [-8.52, -2.65, 32.27], [-9.4, -1.12, 32.27], [-7.64, -1.12, 32.27], [-2.83, 1.66, 32.07], [-11.38, 0.01, 31.04], [-8.51, -0.61, 30.84], [-7.64, -2.14, 30.84], [-9.4, -2.14, 30.84], [-8.53, 0.6, 29.64], [-6.6, -2.76, 29.64], [-1.9, 2.2, 29.61], [-11.37, 0.02, 28.93], [-2.81, 3.43, 28.57], [-1.29, 0.79, 28.57], [-10.05, 0.78, 28.59], [-8.55, -0.09, 27.98], [-7.21, -2.43, 27.98], [-9.85, -2.39, 27.95], [-8.51, -1.63, 27.69], [-2.79, 2.76, 26.84], [-1.85, 1.14, 26.84], [-9.49, 1.1, 26.85], [-2.86, 3.91, 25.42], [-0.89, 0.5, 25.42], [-7.64, -4.41, 25.42], [-8.81, -1.81, 25.64], [-2.8, 1.02, 43.87], [-5.67, 0.99, 43.82], [-4.86, -0.41, 43.79], [-6.47, -0.42, 43.8], [-5.67, 2.29, 42.74], [-3.72, -1.11, 42.74], [-4.77, 3.83, 42.73], [-2.82, 1.66, 41.91], [-2.82, 0.12, 41.61], [-4.16, 2.44, 41.66], [-4.33, -2.5, 41.66], [-5.67, 1.57, 41.04], [-4.34, -0.75, 41.03], [-7.0, -0.76, 41.03], [-5.67, 0.02, 40.69], [-2.82, -0.59, 39.97], [-4.76, 2.78, 39.99], [-3.73, -2.15, 39.99], [-2.82, 0.64, 38.79], [-3.7, 2.17, 38.79], [-4.79, -2.76, 38.79], [-5.68, 0.02, 38.59], [-5.68, 3.3, 37.56], [-5.66, -2.25, 37.36], [-7.64, 1.15, 37.36], [-3.7, 1.15, 37.37], [-5.67, -1.03, 36.16], [-6.58, 0.54, 36.16], [-4.76, 0.54, 36.16], [-5.67, 3.31, 35.46], [-5.67, 1.76, 35.14], [-4.15, -0.86, 35.14], [-1.48, -0.85, 35.14], [-5.67, -1.73, 34.49], [-7.19, 0.89, 34.49], [-4.16, 0.88, 34.49], [-8.52, 1.66, 34.17], [-5.67, 1.07, 33.46], [-4.76, -0.51, 33.47], [-6.58, -0.51, 33.47], [-5.67, 2.29, 32.27], [-3.7, -1.12, 32.27], [-1.94, -1.12, 32.27], [-5.68, -3.28, 32.07], [-5.68, 0.01, 31.04], [-2.81, -0.61, 30.84], [-4.79, 2.8, 30.84], [-6.55, 2.8, 30.84], [-2.8, 0.62, 29.63], [-3.72, 2.2, 29.63], [-7.62, 2.18, 29.66], [-5.67, 0.02, 28.95], [-5.67, -1.54, 28.65], [-7.02, 0.79, 28.65], [-4.31, 0.8, 28.63], [-2.78, -0.08, 27.98], [-4.31, 2.56, 27.98], [-7.02, 2.53, 28.02], [-5.67, 3.31, 27.7], [-5.69, -2.29, 27.0], [-7.68, 1.15, 27.0], [-3.63, 1.19, 26.97], [-5.64, -0.9, 26.17], [-6.45, 0.5, 26.17], [-4.83, 0.5, 26.13], [-5.5, 3.41, 25.63]], "largest_force_eV_per_A": 0.037}, "notes_on_the_results": {"warnings": ["The slab of MgAl₂O₄ carries a field, by which its levels are put 1.67 eV lower at the interface than in its middle. The values are less sure for that.", "Alone, the slab of MgAl₂O₄ has states deep in its gap, as a face that isn't fully reconstructed does. Its bare levels, the dipole and the work may therefore be far from a real surface's, and so may the line-up where the crystals hardly bond.", "Alone, the slab of MgB₉N carries a field, by which its bare levels were moved 0.20 eV.", "In the slab of MgB₉N, the elements' potentials have shifted from the bulk's by amounts that differ by 0.26 eV, and their mean places its edges.", "Alone, the slab of MgB₉N has states deep in its gap, as a face that isn't fully reconstructed does. Its bare levels, the dipole and the work may therefore be far from a real surface's, and so may the line-up where the crystals hardly bond.", "The joined cell has next to no gap in r²SCAN, so the offsets depend on how the states there are filled."]}, "run_times": ["structure search with the learned potential PET-MAD and D3 (244 atoms): 705 s on 16 vCPUs (AMD EPYC).", "r²SCAN+rVV10 potentials and edges of a bulk crystal in our DFT code, 2 runs (14 to 22 atoms): 4 s each on 16 vCPUs (AMD EPYC).", "HSE06 band edges of a bulk crystal in our DFT code, 2 runs (14 to 22 atoms): 10 to 11 s each on 16 vCPUs (Intel Xeon).", "r²SCAN+rVV10 relaxation of a slab in our DFT code, 3 runs (112 to 244 atoms): 193 to 935 s each on 16 vCPUs (AMD EPYC, Intel Xeon).", "r²SCAN+rVV10 single point of a slab in our DFT code, 3 runs (112 to 244 atoms): 28 to 502 s each on 16 vCPUs (AMD EPYC, Intel Xeon)."]}